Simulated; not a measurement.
{"series": "Adsorption of SiHx on bare CoSi₂(111), ending in a Si–Co–Si trilayer", "what_changes": "the number of H", "about": "These values are gathered from the members' own records, and the series may have further members that aren't given here. A pair of members is compared in the methods that have both. The methods disagree on it if two put it in opposite orders, each by more than any stated margin, and it's otherwise too close to tell if one is within that margin. Signs are counted likewise. A percentage is null where the mean size is within the margin. Agreement between methods doesn't show that they're right.", "quantities": [{"quantity": "adsorption energy, in eV", "methods_and_checks": ["Plane-wave PAW DFT, with one adsorbate in a periodic slab's cell. A learned potential proposed the poses, r²SCAN+rVV10 relaxed the best, and the other functionals took its lowest structure, which they relaxed again on metals and left as it was elsewhere, so another form may be lower in them. Each value is for the lowest structure found in which the adsorbate stays whole, counted from the clean slab and the free adsorbate, and is negative for binding. A member that reacted in every start, or in effect in its lowest structure, is missing. Reactions weren't searched for and no barrier was calculated, so a member with no remark on a lower product may be only metastable too. Members can also differ in their cell, as each one's coverage shows, and unlike surfaces in their slab's thickness and in how fully they're ended."], "members": [{"member": "SiH2", "note": "0.9 per nm²; Si bonded to the surface's Co at 2.26 Å; its class is unchecked against measurements", "r²SCAN+rVV10": -3.94, "rev-vdW-DF2": -3.48, "vdW-DF2": -2.6, "RPBE": -3.08}, {"member": "SiH3", "note": "0.9 per nm²; Si bonded to the surface's Co at 2.22 Å; its class is unchecked against measurements", "r²SCAN+rVV10": -2.8, "rev-vdW-DF2": -2.54, "vdW-DF2": -1.64, "RPBE": -2.05}, {"member": "SiH4", "note": "0.9 per nm²; no bond to the surface; the search also met a lower product of a reaction, at -1.72 eV in r²SCAN+rVV10; its class is unchecked against measurements", "r²SCAN+rVV10": -0.2, "rev-vdW-DF2": -0.2, "vdW-DF2": -0.19}], "agreement": {"margin": 0.05, "all methods": {"on_each_member's_sign": {"agree": 3, "disagree": 0}, "on_each_pair's_order": {"agree": 3, "disagree": 0}}, "rev-vdW-DF2 against r²SCAN+rVV10": {"on_each_member's_sign": {"agree": 3, "disagree": 0}, "on_each_pair's_order": {"agree": 3, "disagree": 0}, "mean_difference": 0.24, "mean_absolute_difference_as_percent_of_the_mean_size": 10.4, "mean_absolute_difference_in_changes_between_members_as_percent_of_their_mean_size": 12.3}, "vdW-DF2 against r²SCAN+rVV10": {"on_each_member's_sign": {"agree": 3, "disagree": 0}, "on_each_pair's_order": {"agree": 3, "disagree": 0}, "mean_difference": 0.837, "mean_absolute_difference_as_percent_of_the_mean_size": 36.2, "mean_absolute_difference_in_changes_between_members_as_percent_of_their_mean_size": 35.6}, "RPBE against r²SCAN+rVV10": {"on_each_member's_sign": {"agree": 2, "disagree": 0}, "on_each_pair's_order": {"agree": 1, "disagree": 0}, "mean_difference": 0.805, "mean_absolute_difference_as_percent_of_the_mean_size": 23.9, "mean_absolute_difference_in_changes_between_members_as_percent_of_their_mean_size": 9.6}}}]}